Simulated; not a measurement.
{"property": "segregation of a dopant, solute or vacancy to a planar fault", "host": "InP", "host_structure": "zinc-blende", "fault": "coherent twin boundary on (1 1 1)", "guest": "Sc on a site of In, neutral", "series": ["Guests on sites of In at the coherent twin boundary on (1 1 1) in zinc-blende InP"], "definition": "A segregation energy is that of the cell with the guest at a site, less that with it at the reference, 8.2 Å from the fault's middle. A negative one means that the fault binds the guest. The twin is a rotated one, which keeps the crystal's polarity. The record is for this charge alone, which needn't be the stable one.", "method": "r²SCAN in VASP 6.6.1, with plane waves and PAW, in a fixed periodic cell of 240 sites, in which the faults lie 17 Å apart and the guest 14.6 Å from its images. The learned potential PET-MAD, which knows no charge, relaxed 20 starts, with the guest or its neighbours pushed off each site. r²SCAN relaxed every atom, from each ideal site, shaken and without symmetry. It took the PAW files P, In and Sc_sv, and our own optimiser moved the atoms. Any Bader charges are critic2's, on VASP's grid, and any moments are within the PAW spheres. The plane waves had a cutoff of 350 eV, with Gaussian smearing of 0.01 eV, and energies are taken to zero width. The k-mesh was 2×2×1, shifted off Γ. Each final structure was run with and without spin, unless it had closed shells and a gap of over 0.4 eV, and the lower state kept. HSE06 and PBEsol repeated the main sites as single points on r²SCAN's structures, at 350 and 350 eV. The structures were scaled by 0.998 for PBEsol, which brings the pure host to that functional's own volume. HSE06 began from r²SCAN's spin, at the one k-point (¼, ¼, ¼) and with a coarser grid for the orbitals, and its energies add r²SCAN's change from those to its own mesh and grid. There is no spin–orbit coupling, and no vibration or temperature. Neighbours are listed out to 3.14 Å, or to 1.22 times the nearest one's distance if that is more. The clean fault's and the perfect crystal's values are from smaller cells, with their own meshes and cutoffs.", "known_errors": "No segregation energy has been checked against a measurement. Wider or longer cells moved ten guests' energies by 0.003 eV (3%) on average, and at most by 0.019. A search with about three times the starts, and harder shakes, changed one of 32 cases drawn at random by over 0.01 eV: an interstitial H, by 0.08. None of those guests had a lone pair. Any checks and tests that are quoted were made in another program, our DFT code, on like cells. On 33 cases in semiconductors, the two programs' segregation energies differed on average by 0.005 eV (2%) in r²SCAN and 0.004 (2%) in HSE06, and at most by 0.04 of 1.5 eV.", "segregation_energy_on_the_site_nearest_the_fault's_middle_eV": {"r2SCAN": -0.031, "HSE06": -0.029, "PBEsol": -0.036}, "agreement": "The methods agree on the sign. They span 0.007, or 22% of their mean size.", "sites": [{"height_ang": -1.29, "segregation_energy_eV": {"r2SCAN": -0.031, "HSE06": -0.029, "PBEsol": -0.036}, "r2SCAN": {"without_the_guest": {"stacking": "hexagonal", "neighbours_ang": "3 P at 2.576, 1 P at 2.582"}, "neighbours_ang": "3 P at 2.562, 1 P at 2.564", "move_off_the_site_ang": 0.01, "bader_charge_e": 1.7, "gap_on_a_mesh_that_misses_the_band_edges_eV": 1.74}}, {"height_ang": 2.15, "segregation_energy_eV": {"r2SCAN": -0.023, "HSE06": -0.023, "PBEsol": -0.023}, "r2SCAN": {"without_the_guest": {"stacking": "cubic", "neighbours_ang": "4 P at 2.574"}, "neighbours_ang": "3 P at 2.561, 1 P at 2.569", "move_off_the_site_ang": 0.03, "bader_charge_e": 1.7, "gap_on_a_mesh_that_misses_the_band_edges_eV": 1.74}}, {"height_ang": -4.73, "segregation_energy_eV": {"r2SCAN": -0.005}, "r2SCAN": {"without_the_guest": {"stacking": "cubic", "neighbours_ang": "4 P at 2.575"}, "neighbours_ang": "4 P at 2.561", "move_off_the_site_ang": 0.0, "bader_charge_e": 1.7, "gap_on_a_mesh_that_misses_the_band_edges_eV": 1.74}}, {"height_ang": 5.58, "segregation_energy_eV": {"r2SCAN": 0.001}, "r2SCAN": {"without_the_guest": {"stacking": "cubic", "neighbours_ang": "4 P at 2.575"}, "neighbours_ang": "4 P at 2.561", "move_off_the_site_ang": 0.0, "bader_charge_e": 1.7, "gap_on_a_mesh_that_misses_the_band_edges_eV": 1.74}}, {"height_ang": -8.16, "role": "the reference", "stands_at_eV": 0.0, "r2SCAN": {"without_the_guest": {"stacking": "cubic", "neighbours_ang": "4 P at 2.575"}, "neighbours_ang": "4 P at 2.562", "move_off_the_site_ang": 0.0, "bader_charge_e": 1.7, "gap_on_a_mesh_that_misses_the_band_edges_eV": 1.74}}], "change_in_the_fault's_energy_for_each_percent_of_those_sites_mJ_per_m2": {"about": "It's an estimate for dilute guests spread at random, with no segregation. One part sums the energies on the 3 atomic planes of In nearest the fault, and is uncertain by about 0.2, from the reference alone. The other is from the fault's own stress, as each per cent changes the lattice by +0%, taken as alike along all axes.", "r2SCAN": -0.6, "its_parts": {"from_the_sites": -0.6, "from_the_lattice": 0.0}}, "relaxation_volume_at_the_reference_from_the_cell's_pressure_r2SCAN_ang3": 0.0, "clean_fault_r2SCAN": {"energy_mJ_per_m2": 8.3, "expansion_along_the_normal_ang": 0.007, "volume_for_each_site_ang3": 26.29}, "perfect_crystal_r2SCAN": {"space_group": "F-43m (216)", "unstrained_cell_to_which_the_indices_refer": {"a_ang": 5.946, "b_ang": 5.946, "c_ang": 5.946, "alpha": 90.0, "beta": 90.0, "gamma": 90.0}, "bulk_modulus_at_fixed_shape_and_sites_GPa": 70, "unstrained_gap_on_its_own_denser_mesh_eV": 0.94}, "structures_r2SCAN": {"about": "The atoms are those nearest the guest, in Å from it, with z along the fault's normal.", "cell_ang": [[12.614, -7.283, 0.0], [0.0, 14.566, 0.0], [0.0, 0.0, 34.347]], "at_a_height_of_-1.29_ang": ["Sc 0.000 0.000 0.000", "P -0.001 -0.001 2.559", "P 2.090 1.207 -0.864", "P 0.000 -2.414 -0.863", "P -2.090 1.207 -0.864", "In 2.099 1.212 3.437", "In 2.108 3.640 -0.010", "In 4.207 0.006 -0.010", "In -2.099 -3.646 -0.010", "In -0.001 -2.426 3.437", "In 2.098 -3.647 -0.010", "In -4.207 0.006 -0.010", "In -2.101 1.212 3.437", "In -2.110 3.640 -0.010", "In 2.108 1.217 -3.441", "In -0.001 -2.434 -3.441", "In -2.108 1.217 -3.441"], "at_the_reference": ["Sc 0.000 0.000 0.000", "P 0.000 0.000 2.561", "P 2.092 1.207 -0.855", "P 0.001 -2.415 -0.855", "P -2.091 1.207 -0.856", "In 2.099 -1.212 3.437", "In -2.099 -1.212 3.437", "In -2.099 -3.645 -0.006", "In 0.000 2.425 3.436", "In 2.108 3.641 -0.006", "In 4.207 0.006 -0.005", "In 2.100 -3.645 -0.005", "In -4.207 0.006 -0.005", "In -2.108 3.641 -0.006", "In 0.001 -2.433 -3.433", "In -2.107 1.218 -3.434", "In 2.109 1.219 -3.433"]}, "run_times": ["r²SCAN relaxation of the perfect crystal, in VASP (2 atoms): 128 s on 16 vCPUs (AMD EPYC).", "r²SCAN relaxation of a fault, with single points of it and of the perfect crystal, in VASP (20 atoms): 197 s on 32 vCPUs (AMD EPYC).", "a search of a guest's sites and forms on the learned potential PET-MAD (240 atoms): 110 s on 16 vCPUs (AMD EPYC).", "r²SCAN runs of the wide cell without a guest, in VASP, 2 runs (240 atoms): 1,089 to 3,933 s each on 32 vCPUs (AMD EPYC).", "r²SCAN relaxation and single point of a guest at one site, in VASP, 5 runs (240 atoms): 2,046 to 2,470 s each on 32 vCPUs (AMD EPYC).", "HSE06 single points on r²SCAN's structures, in VASP, 3 runs (240 atoms): 5,133 to 8,041 s each on 32 vCPUs (AMD EPYC, Intel Xeon).", "PBEsol search for the perfect crystal's volume, in VASP (2 atoms): 20 s on 16 vCPUs (AMD EPYC).", "PBEsol single points on r²SCAN's structures, in VASP, 3 runs (240 atoms): 454 to 611 s each on 32 vCPUs (AMD EPYC)."]}